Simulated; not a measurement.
{"reaction": "MoO2(OH)Cl + H2O → MoO2(OH)2 + HCl", "what": "Protolysis in the gas: the OH of H2O takes the place of Cl on Mo, and that leaves with its H.", "about": "One reaction of two uncharged molecules in the gas. The first is a precursor for atomic layer or chemical vapour deposition, a fragment of one or the product of its earlier exchanges, and the other a co-reactant, etchant, by-product or radical that it may meet. Such reactions run where doses overlap, and are only analogues of those on a surface. The reaction was listed by rule, so the same pair may react faster in another way, and its molecules may never have been made. Each is taken as a monomer, though some, such as BH3 and many of Al's, dimerise. Formulas show which atoms are joined, and no multiple bonds.", "method": {"program": "PySCF 2.15.1, in Gaussian basis sets with density fitting. Elements beyond Kr have scalar-relativistic core potentials, and lighter ones no relativity.", "search": "The learned potential OrbMol-v2 searched each molecule's shapes, conformers and spins. It sought the path from random guesses with the bonds half made, and by drawing the free molecules together, and followed each saddle down on both sides. Isomers of one complex are taken to interconvert freely.", "structures": "The lowest few forms of each molecule and the lowest path's saddles were relaxed in ωB97X-D3(BJ), in def2-TZVP with def2-SVP on C and H. So were that path's intermediates, and the reactants' complex and the deepest one where the potential binds them by over 34 kJ/mol, in one whole spin. That functional also gave the harmonic vibrations (by finite differences), the dipoles, the Mayer bond orders and the Hirshfeld charges, whose free atoms are spherical, spin-restricted Hartree–Fock ones.", "energies": "Single points on those structures in def2-TZVPD, with no counterpoise correction. ωB97M-V is the main method, and each molecule has the spin that is lowest in it. Open shells are unrestricted, and so is a singlet saddle, pair's complex or molecule with a partly filled d shell, where ωB97X-D3(BJ) finds that lower. Those states were tested for stability only in that functional, from which the others start. The d⁰ molecules of Cr, Ru and Os were tested too, unless a doubt says otherwise, but are taken as open shells only where all four functionals prefer that by 8 kJ/mol or more, since exact exchange favours it. Other singlet molecules are restricted and untested. r²SCAN has no exact exchange, and usually puts barriers too low. Spin–orbit coupling is left out, but for the levels of free O, OH and halogen atoms, which are from separate first-order PBE0 runs in our DFT code.", "CCSD(T)": "On restricted Hartree–Fock orbitals with a frozen core, in def2-TZVPP, plus MP2's change on going to def2-QZVPP. It isn't extrapolated to a complete basis. Transition metals' outer s and p shells, and the d shells of Ga to Br and In to I, are correlated in these valence bases with no counterpoise correction, which overbinds their saddles and complexes (by up to 26 kJ/mol, or 39%, in a few tests in MP2).", "thermal_terms": "Ideal gases at 1 bar, of rigid rotors with unscaled harmonic vibrations, each in one conformer. The entropy of modes under about 100 cm⁻¹ is damped by Grimme's formula. All the methods share these terms.", "rates": "Transition-state theory from the free reactants over each saddle, with Eckart's tunnelling. That is in series with their meeting, as hard spheres 5 Å across, and with the products' parting, by detailed balance with such a meeting (or for a single product, with its falling apart at kT/h). They're forward rates, in the limit of high pressure, with any complex in a steady state. An error of 10 kJ/mol changes one eightfold at 300 °C. The shared entropies' error can be tenfold too, and isn't in the spread."}, "known_errors": ["Against measurements on small molecules, ωB97M-V missed three of our five marks. Its reaction enthalpies are off by 7 kJ/mol on average (8%) in 27 cases with no transition metal, which passed, and by 20 (24%) in 14 with one, which missed. Its 16 rates of abstraction are off threefold on average, which passed. Its 12 other rates are off twentyfold, and their changes between like cases by 106%, which missed. The worst are its only two of transition metals: Ti(NMe2)4 with NH3 is ten million times too slow, for no known reason, and Fe(CO)4 with H2, which changes spin, 20,000 times too fast. Its 20 activation energies are off by 7 kJ/mol (42%), which missed. In that order CCSD(T), which lacks that Ti case, is off by 6%, 16%, elevenfold, eightfold and 21%. Four more cases have no calculated rate. Nearly all the rates are of silanes and germanes, and none is of Mo, W, Ru, Rh or Ir, nor of an exchange between centres, a silylation, an addition to an oxo or a transfer of O.", "In 47 random cases with a rate, most of them small, a separate search from other random starts gave one over ten times higher in 1 (2%), by 300,000 times, and over ten times lower in 2.", "DFT refines only the potential's lowest saddle for a stage, unless that fails. "], "molecules": {"MoO2(OH)Cl": {"spin": "singlet", "reacting_bonds": ["Mo–Cl 2.26 Å, order 0.97"], "charges_e": ["Mo +0.96"], "dipole_D": 2.73, "symmetry_number": 1}, "H2O": {"spin": "singlet", "reacting_bonds": ["H–O 0.96 Å, order 1.00"], "dipole_D": 2.05, "symmetry_number": 2}, "MoO2(OH)2": {"spin": "singlet", "reacting_bonds": ["Mo–O 1.87 Å, order 0.94"], "charges_e": ["Mo +1.02"], "dipole_D": 2.46, "symmetry_number": 2}, "HCl": {"spin": "singlet", "reacting_bonds": ["H–Cl 1.28 Å, order 0.99"], "dipole_D": 1.26, "symmetry_number": 1}}, "reaction_enthalpy_at_298_K_kJ_mol": {"ωB97M-V": 21.9, "PW6B95-D3(BJ)": 26.8, "PBE0-D3(BJ)": 27.6, "r²SCAN-D4": 24.1, "CCSD(T)": 29.2, "range": "7.3 kJ/mol, 28% of their mean size", "signs": "agree"}, "of_which_zero_point_kJ_mol": -7.3, "reaction_entropy_at_298_K_J_mol_K": -10.6, "ωB97M-V_reaction_free_energy_at_1_bar_kJ_mol": {"100 °C": 25.8, "200 °C": 26.6, "300 °C": 27.3, "400 °C": 27.8}, "paths": [{"whole_spin": "singlet", "tries": 240, "path": "The lowest found. A lower one may exist.", "stages": [{"saddle_between": "the reactants' complex and the products' complex, by descents in DFT", "imaginary_mode_cm-1": "726i", "enthalpy_over_the_free_reactants_at_298_K_kJ_mol": {"ωB97M-V": 40.7, "PW6B95-D3(BJ)": 46.1, "PBE0-D3(BJ)": 38.1, "r²SCAN-D4": 29.5, "CCSD(T)": 43.5, "range": "16.6 kJ/mol, 42% of their mean size", "signs": "agree"}, "of_which_zero_point_kJ_mol": -4.6, "entropy_at_298_K_J_mol_K": -154.2, "parting": ["Mo–Cl 2.83 Å, order 0.41", "H–O 1.26 Å, order 0.35"], "forming": ["Mo–O 2.01 Å, order 0.62", "H–Cl 1.50 Å, order 0.57"], "charge_on_the_first_reactants_atoms_e": -0.05, "structure_Å": "Mo 0.00 0.00 0.00; Cl -1.50 2.29 -0.71; O -1.29 -0.12 1.34; H -2.18 0.19 1.14; O 1.25 -0.94 0.57; O -0.50 -0.71 -1.41; O 1.03 1.69 -0.32; H 1.92 1.77 -0.68; H -0.01 2.32 -0.67"}], "lowest_complexes_found": [{"what": "the reactants' complex", "enthalpy_over_the_free_reactants_at_298_K_kJ_mol": {"ωB97M-V": -36.7, "PW6B95-D3(BJ)": -32.3, "PBE0-D3(BJ)": -31.8, "r²SCAN-D4": -36.3, "range": "4.9 kJ/mol, 14% of their mean size", "signs": "agree"}, "entropy_at_298_K_J_mol_K": -142.5, "parting": ["Mo–Cl 2.30 Å, order 0.90", "H–O 0.97 Å, order 0.96"], "forming": ["Mo–O 2.43 Å, order 0.26", "H–Cl 2.72 Å, order 0.00"], "charge_on_the_first_reactants_atoms_e": -0.15}]}], "rates": {"°C": [100, 200, 300, 400], "log10_rate_constant_cm3_per_molecule_and_s": {"ωB97M-V": [-20.0, -18.7, -17.8, -17.1], "PW6B95-D3(BJ)": [-20.8, -19.3, -18.3, -17.6], "PBE0-D3(BJ)": [-19.7, -18.4, -17.6, -16.9], "r²SCAN-D4": [-18.5, -17.5, -16.8, -16.3], "CCSD(T)": [-20.4, -19.0, -18.1, -17.4], "range": [2.3, 1.8, 1.5, 1.3]}, "ωB97M-V_log10_chance_per_collision": [-10.8, -9.5, -8.6, -8.0], "ωB97M-V_limited_at_300_°C_by": "a saddle", "ωB97M-V_tunnelling_factor_at_the_highest_saddle": [1.4, 1.3, 1.2, 1.1]}, "run_times": ["search over shapes, conformers and spins, with the learned potential OrbMol-v2, 4 runs (2 to 7 atoms): 10 to 31 s each on 4 vCPUs (AMD EPYC, Intel Xeon).", "ωB97X-D3(BJ) relaxations and vibrations, and single points in four functionals, in PySCF, 2 runs (6 to 7 atoms): 193 to 226 s each on 8 vCPUs (Intel Xeon).", "ωB97X-D3(BJ) relaxations and vibrations, and single points in four functionals, in PySCF, 2 runs (2 to 3 atoms): 8 to 18 s each on 4 vCPUs (AMD EPYC).", "search for a reaction's path, with the learned potential OrbMol-v2, 2 runs (9 atoms): 236 to 295 s each on 16 vCPUs (AMD EPYC).", "ωB97X-D3(BJ) saddle search and vibrations, and single points in four functionals, in PySCF (9 atoms): 1,070 s on 8 vCPUs (AMD EPYC).", "ωB97X-D3(BJ) relaxation of a complex, its vibrations, and single points in four functionals, in PySCF (9 atoms): 397 s on 8 vCPUs (AMD EPYC).", "CCSD(T) in a triple-zeta basis, and MP2 in that and a quadruple-zeta one, in PySCF (9 atoms): 1,187 s on 16 vCPUs (AMD EPYC).", "CCSD(T) in a triple-zeta basis, and MP2 in that and a quadruple-zeta one, in PySCF, 2 runs (6 to 7 atoms): 363 to 387 s each on 8 vCPUs (AMD EPYC, Intel Xeon).", "CCSD(T) in a triple-zeta basis, and MP2 in that and a quadruple-zeta one, in PySCF, 2 runs (2 to 3 atoms): 4 to 5 s each on 4 vCPUs (AMD EPYC)."]}